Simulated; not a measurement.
{"formula": "Fr3Cl2F", "space_group": "P-3m1", "property": "Bader charges", "method": {"name": "r²SCAN+rVV10, with Bader's analysis of the density", "program": "our DFT code", "known_error": "In our tests on over 100 crystals, our DFT code's and VASP's mean charges of an element differed by 0.01 e in the median, and by about 0.3 e at most, in perchlorates, where our DFT code's match a calculation with all the electrons."}, "notes": ["A Bader charge is not an oxidation state: in a salt it's usually smaller, and in an alloy it also counts how the atoms share the space.", "Our own script averages the atoms' charges, and gives any maximum of the density on a bond between two like atoms of a non-metal or metalloid to those atoms.", "The values leave out spin–orbit coupling.", "The remaining notes are on the crystal's structure and ground state.", "Nearly all the compounds of Fr from which the hull is built are copies of like elements' compounds, so a missing competing phase is likelier than usual.", "The gap of a halide in r²SCAN+rVV10 is typically 25 to 35% too narrow, by our tests.", "With spin–orbit coupling a gap in r²SCAN+rVV10 is usually too narrow, so it needn't be nearer the real one than the gap without."], "structure": {"cell": {"a": 4.669, "c": 12.036}, "sites": [["Fr", "1a", 0, 0, 0], ["Fr", "2d", "1/3", "2/3", 0.3687], ["Cl", "2d", "1/3", "2/3", 0.8154], ["F", "1b", 0, 0, 0.5]], "relaxed_in": "r²SCAN+rVV10", "starting_structure": "a guess, made by putting other elements into another crystal's structure, with its cell estimated from like compounds, by learned potentials and a fit to DFT's volumes"}, "values": {"mean_charges_e": {"Fr": 0.87, "Cl": -0.86, "F": -0.9}, "mean_basin_volumes_Å3": {"Fr": 42.7, "Cl": 38.2, "F": 19.2}}, "ground_state": {"method": "r²SCAN+rVV10", "program": "our DFT code", "energy_above_hull_meV_per_atom": 52, "magnetic_order": "none"}, "run_times": {"this_property": ["Our DFT code, r²SCAN+rVV10 single point with Bader charges (6 atoms, 192 k-points): 37 s on 4 vCPUs (Intel Xeon)."]}}